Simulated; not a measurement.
{"formula": "Sr8Si11", "space_group": "Imm2", "property": "Bader charges", "method": {"name": "r²SCAN, with Bader's analysis of the density", "program": "our DFT code", "known_error": "In our tests on over 100 crystals, our DFT code's and VASP's mean charges of an element differed by 0.01 e in the median, and by about 0.3 e at most, in perchlorates, where our DFT code's match a calculation with all the electrons."}, "notes": ["Sites are numbered by element in the order of the structure's list, and are given only where an element's atoms differ by 0.05 e or more.", "A Bader charge is not an oxidation state: in a salt it's usually smaller, and in an alloy it also counts how the atoms share the space.", "Our own script averages the atoms' charges, and gives any maximum of the density on a bond between two like atoms of a non-metal or metalloid to those atoms.", "Electrons between the atoms, as in an electride, count as an atom's unless the density has a maximum there."], "values": {"mean_charges_e": {"Sr": 1.31, "Si": -0.95}, "charges_of_unlike_sites_e": {"Sr1": 1.35, "Sr2": 1.27, "Sr3": 1.33, "Sr4": 1.28, "Sr5": 1.34, "Sr6": 1.27, "Si1": -1.15, "Si2": -0.81, "Si3": -0.85, "Si4": -1.15, "Si5": -0.94, "Si6": -0.85, "Si7": -1.22, "Si8": -0.71}, "mean_basin_volumes_Å3": {"Sr": 20.6, "Si": 29.5}}, "structure": {"cell": {"a": 4.712, "b": 8.139, "c": 25.536}, "sites": [["Sr", "2a", 0, 0, 0], ["Sr", "2a", 0, 0, 0.2683], ["Sr", "2b", 0, 0.5, -0.0006], ["Sr", "2b", 0, 0.5, 0.2703], ["Sr", "4d", 0, 0.2471, 0.1396], ["Sr", "4d", 0, 0.249, 0.8677], ["Si", "2a", 0, 0, 0.4002], ["Si", "2a", 0, 0, 0.5879], ["Si", "2a", 0, 0, 0.6826], ["Si", "2b", 0, 0.5, 0.4049], ["Si", "2b", 0, 0.5, 0.6824], ["Si", "4d", 0, 0.244, 0.4551], ["Si", "4d", 0, 0.2505, 0.7368], ["Si", "4d", 0, 0.2608, 0.5484]], "relaxed_in": "r²SCAN", "starting_structure": "a guess, made by putting other elements into another crystal's structure, and relaxing or resizing it with learned potentials"}, "ground_state": {"method": "r²SCAN", "program": "our DFT code", "energy_above_hull_meV_per_atom": 27, "magnetic_order": "none"}, "run_times": {"this_property": ["Our DFT code, r²SCAN single point with Bader charges (19 atoms, 240 k-points): 25 s on 16 vCPUs (AMD EPYC)."]}}